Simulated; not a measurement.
{"property": "nucleation of a metal on a surface: a small cluster, flat against heaped", "metal": "Au", "atoms": 5, "substrate": "bare β-Mo₂N(001)", "series": ["Au clusters on bare β-Mo₂N(001), by the number of atoms", "Clusters of 5 atoms on bare β-Mo₂N(001), by the metal", "Clusters of 5 Au atoms, by the substrate"], "slab": "The slab was cut from the bulk crystal, with 4 atomic layers. The lowest 2 are held at the bulk's places. Its cell has 96 atoms. In r²SCAN+rVV10 this slab is slightly lower with weak magnetic moments, which may be an artefact of the functional.", "method": "Plane-wave PAW DFT, with a dipole correction, a 3×3 k-mesh and 0.15 eV of Gaussian smearing, from which the energies are extrapolated to none. PBEsol (cutoff 510 eV) chose the structures. r²SCAN+rVV10 (510 eV) and RPBE (510 eV) relaxed those again wherever they give a value, with no wider search. All are on r²SCAN+rVV10's lattice. In the DFT code each final energy had a search for lower electronic states with collinear spins, which doesn't try every magnetic order. There is no spin–orbit, zero-point or thermal term, and no vibrations were calculated. The free atom is in each method's lowest state, which needn't be the real atom's.", "search": "The learned potentials PET-MAD-S v1.6.0 and PET-OMat-S v1.0.0 (with D3) and a third one relaxed 490 random, grown and altered starts, and any that split or came within 4.3 Å of its periodic image was dropped. PBEsol at 450 eV on a 2×2 k-mesh shifted off Γ began to relax 9 of their low structures, and went on with 2, of which 1 had the full settings. A potential also chose some of the relaxations' steps, but every structure here ends on DFT's own forces (at most 0.06 eV/Å, or 0.08 in the other relaxed methods).", "definitions": "A cluster is heaped if an atom sits on top of others, or stands over 1.2 Å above one and clearly further from the slab, so an upright one counts. Any other is called flat, and can be tilted, puckered or even three-dimensional. Either may be a saddle. One under which a bond of the slab has parted counts apart, as reacted. Reactions, alloying and defects weren't searched for. But for their difference, the energies are of the lower of flat and heaped, and a positive binding is a gain.", "known_errors": "This method missed our own marks against measurements. In r²SCAN+rVV10, dimers' binding on metals had a median error of 47% (0.09 eV; always guessing the measured median gives 34%), too strong in 6 of 14, with the right sign in 10 of 11 changes over 0.1 eV. Lone atoms' binding, nearly all on metals, had a median error of 26% (0.53 eV; always guessing the measured median gives 15%), too strong in 21 of 26, with the right sign in 48 of 62 changes over 0.1 eV. Whether the flat cluster of six is the lower gave the observed wetting in 50 of 59 pairs, and wrongly said 'wets' in 9 and 'does not wet' in 0, while guessing that metals alone are wetted gets 50. No nitride, silica or passivated face was among these. A search of twice the effort from another seed, on 25 random pairs of this sort, ended over 0.1 eV lower for 8 of 129 structures and as much higher for 1 (by at most 1.2 eV, or 11% of that one's binding against free atoms). It found 6 forms that the first hadn't, and missed 3. With a denser mesh (and a metal one layer thicker) or a wider sheet, the binding per atom of 12 clusters of four against free atoms moved by at most 0.09 eV (2%). Heaped less flat moved by at most 0.11 eV (10% of its mean size), but for one case whose new search missed the lowest heap, by 2.0 eV.", "doubts": ["Some of these results are doubtful; see the notes after them."], "energies_eV": {"binding per atom, against lone adatoms": {"PBEsol": 0.02, "r²SCAN+rVV10": 0.06, "RPBE": -0.06}, "binding of the last atom, against a lone adatom": {"PBEsol": 0.48, "r²SCAN+rVV10": 0.56, "RPBE": 0.32}, "energy per atom over the bulk metal": {"PBEsol": -0.26, "r²SCAN+rVV10": -0.22, "RPBE": -0.39}, "binding per atom, against free atoms": {"PBEsol": 3.99, "r²SCAN+rVV10": 4.04, "RPBE": 2.85}, "binding against two clusters, of 3 and 2 atoms": {"PBEsol": 2.49, "r²SCAN+rVV10": 2.62, "RPBE": 1.6}}, "agreement_on_the_sign": {"binding per atom, against lone adatoms": "the methods disagree"}, "forms_not_found": {"heaped": "Of the heaped structures that PBEsol followed, 1 fell apart and 4 became flat."}, "structures_in_PBEsol": {"surface_cell_ang": [[12.01, 0.0], [0.0, 12.01]], "flat": {"shape": "planar", "raised_atoms": 0, "distances_between_neighbours_ang": [2.81, 2.81, 2.81, 2.81], "each_atom's_nearest_in_the_slab_ang": ["Mo 2.72, Mo 2.75, Mo 2.89, Mo 2.96", "N 2.58", "Mo 2.72, Mo 2.75, Mo 2.89, Mo 2.96", "Mo 2.72, Mo 2.75, Mo 2.89, Mo 2.96", "Mo 2.72, Mo 2.75, Mo 2.89, Mo 2.96"], "heights_over_the_clean_slab's_highest_atom_but_H_ang": [1.58, 2.17, 1.58, 1.58, 1.58], "largest_move_of_a_slab_atom_but_H_ang": 0.41, "bader_charge_e": -2.18, "atoms'_Hirshfeld_moments_muB": [0.0, 0.0, 0.0, 0.0, 0.0], "moment_of_the_cell_muB": 0.0, "work_function_eV": 4.49, "binding_within_the_cluster_lifted_off_and_frozen_eV": 6.71, "binding_of_that_frozen_cluster_to_the_slab_eV": 13.25, "distance_to_its_periodic_image_ang": 6.5, "atoms_from_its_middle_ang": ["Au -0.03 2.75 -0.12", "Au 0.00 0.00 0.47", "Au -2.75 0.03 -0.12", "Au 0.03 -2.75 -0.12", "Au 2.75 -0.03 -0.12"], "nearest_slab_atoms_ang": ["N 0.00 0.00 -2.11", "Mo -1.58 -1.58 -1.97", "Mo 1.58 1.58 -1.97", "Mo -1.50 1.50 -2.08", "Mo 1.50 -1.50 -2.08", "Mo 4.45 -1.46 -1.96", "Mo -1.46 4.45 -1.96", "Mo 1.46 -4.45 -1.96", "Mo -4.45 1.46 -1.96", "Mo -1.45 -4.47 -2.03", "Mo 4.47 1.45 -2.03", "Mo -4.47 -1.45 -2.03", "Mo 1.45 4.47 -2.03"]}}, "lone_adatom": {"binding_against_the_free_atom_eV": {"PBEsol": 3.97, "r²SCAN+rVV10": 3.98, "RPBE": 2.91}, "in_PBEsol": {"each_atom's_nearest_in_the_slab_ang": ["Mo 2.79, Mo 2.79, Mo 2.83, Mo 2.83"], "heights_over_the_clean_slab's_highest_atom_but_H_ang": [1.56], "largest_move_of_a_slab_atom_but_H_ang": 0.05, "bader_charge_e": -0.57, "atoms'_Hirshfeld_moments_muB": [0.0], "moment_of_the_cell_muB": 0.0, "work_function_eV": 4.09}}, "free_atom's_unpaired_electrons": {"PBEsol": 1.0, "r²SCAN+rVV10": 1.0, "RPBE": 1.0}, "bulk_metal_cohesive_energy_eV": {"PBEsol": 3.73, "r²SCAN+rVV10": 3.82, "RPBE": 2.46}, "clean_slab_in_PBEsol": {"work_function_eV": 3.91}, "other_runs": "Those of the lone adatom, the clean slab and the other references are in this pair's record of two atoms, and each smaller cluster's in its own.", "notes_on_the_results": {"doubts": ["The clean slab is magnetic in r²SCAN+rVV10, which may be an artefact, and the energies there include whatever of that magnetism the metal quenches."]}, "run_times": ["relaxations with a learned potential, and not DFT, 4 runs (101 atoms): 1 to 13 s each on one shared H100.", "search for a cluster's structures on the learned potential PET-MAD-S v1.6.0 (101 atoms): 970 s on 8 vCPUs (AMD EPYC).", "search for a cluster's structures on the learned potential PET-OMat-S v1.0.0 (101 atoms): 429 s on 8 vCPUs (AMD EPYC).", "PBEsol points of a first look at a cluster, in the DFT code, 2 runs (101 atoms): 86 to 122 s each on 8 vCPUs (AMD EPYC, AMD EPYC 9755).", "PBEsol points of a first look at a cluster (first steps chosen on PET-MAD-S v1.6.0, corrected to them), in the DFT code, 3 runs (101 atoms): 115 to 467 s each on 8 vCPUs (AMD EPYC 9755, Intel Xeon).", "PBEsol points of a first look at a cluster (first steps chosen on PET-OMat-S v1.0.0, corrected to them), in the DFT code, 4 runs (101 atoms): 103 to 156 s each on 8 vCPUs (AMD EPYC, AMD EPYC 9755).", "PBEsol points that relax a cluster (first steps chosen on PET-MAD-S v1.6.0, corrected to them), in the DFT code, 2 runs (101 atoms): 333 to 392 s each on 8 vCPUs (AMD EPYC, Intel Xeon).", "PBEsol points that relax a cluster, with the search for lower states (first steps chosen on PET-MAD-S v1.6.0, corrected to them), in the DFT code (101 atoms): 524 s on 32 vCPUs (AMD EPYC 9755).", "r²SCAN+rVV10 points that relax a cluster, with the search for lower states (first steps chosen on PET-MAD-S v1.6.0, corrected to them), in the DFT code (101 atoms): 942 s on 32 vCPUs (AMD EPYC).", "RPBE points that relax a cluster, with the search for lower states (first steps chosen on PET-MAD-S v1.6.0, corrected to them), in the DFT code (101 atoms): 449 s on 32 vCPUs (AMD EPYC).", "PBEsol single points of a cluster lifted off its slab, with the search for lower states, in the DFT code (5 atoms): 99 s on 8 vCPUs (Intel Xeon)."]}